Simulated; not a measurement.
{"material": "Imma Zn₂SnO₄(011) [spinel (111)] on Cmc2₁ Ge₂ON₂(100)", "family": "junctions of semiconductors and insulators", "design": {"substrate": "Ge2ON2", "film": "Zn2SnO4", "fit": 1}, "method": "One abrupt interface between two stoichiometric slabs in vacuum, at 0 K, with the film strained to the substrate. Indices are on the axes of each space group's standard setting. Each crystal was relaxed beforehand in r²SCAN+rVV10 in VASP. The learned potential PET-MAD ranked its faces and endings, and with D3 chose the arrangement, and but for magnetic metals and some other magnets set the film's thinning and inner displacements and each slab's far face, which DFT holds as they are. r²SCAN+rVV10 in our DFT code (PAW, 480 eV, dipole correction) relaxed up to 6 Å on each side of the interface, and the same atoms of each slab alone, for up to three pairs of endings. The values are those of the pair with the highest work of separation less the cost of its two cuts, which is the potential's less what the bare slabs gain in DFT. Band edges are those of the unstrained bulk crystals in HSE06, plus any spin–orbit shift from r²SCAN in VASP, lined up by the atoms' potentials in each slab's middle, and followed to the interface along any field there.", "check_against_measurements": {"summary": "The valence offsets were compared with published measurements on 103 pairs, whatever face was measured, and the conduction offsets on 40, many of them derived from measured gaps. They were 0.91 and 0.93 eV off (root mean square). Half of the valence offsets were within 0.38 eV, but 19 missed by over 1 eV, and the worst by 3.9 eV. Sorted afterwards, those with a face that is said to be made neutral by a partly filled plane, or with a warning of a field, did no better than predicting no change, and those with a gap of over 6 eV were about 1.2 eV off. The work and the dipole are unchecked. About a fifth of the library was added after this comparison: most of its magnets, ordered alloys and semimetals, every crystal of over 24 atoms, and those with Pr, Nd or a noble gas.", "properties": {"valence offset": {"bar": "missed, with a mean error in a change of 0.92 eV, against a bar of 0.35 and 1.76 for predicting no change", "least_change_taken_as_resolved": "0.95 eV"}, "conduction offset": {"bar": "missed, with a mean error in a change of 0.70 eV, against a bar of 0.35 and 1.42 for predicting no change", "least_change_taken_as_resolved": "0.95 eV"}}}, "known_limit": "Our DFT code often warns that a k-mesh, which is shifted off Γ, lacks the crystal's symmetry. For 107 bulk crystals with that warning, the HSE06 gaps were within 0.1 eV of VASP's. Its effect on the slabs is untested.", "warnings": ["Zn₂SnO₄ is a small ordered cell, which stands for a crystal whose mixed atoms are usually disordered. Its gap and band edges may differ from a random one's by a few tenths of an eV.", "Nothing tests how far the two crystals would react in time, or whether this interface could be grown. Other faces, endings or oxygen contents can give very different values."], "caution": "Some of these results are doubtful; see the notes after them.", "substrate": {"formula": "Ge2ON2", "space_group": "Cmc2_1", "lattice_lengths_A": [9.301, 5.747, 5.109], "face": "(100)", "cells_in_the_ending": 1, "outer_planes_before_relaxing": "O, Ge₂N₂ at 1.8 Å, Ge₂N₂ at 2.9 Å (the cut goes through a plane of O₂, and leaves it partly filled, with O)", "on_the_relaxed_bare_face": "each element's outermost atom lies at a depth of 0.0 Å for O, 1.5 Å for Ge and 2.0 Å for N", "hse06_gap_eV": 4.46, "r2scan_rvv10_gap_without_spin_orbit_coupling_eV": 3.38, "spin_orbit_coupling_included": true, "bare_ionisation_energy_eV": 10.54, "bare_electron_affinity_eV": 6.09}, "film": {"formula": "Zn2SnO4", "space_group": "Imma", "lattice_lengths_A": [5.984, 6.236, 8.66], "face": "(011)", "cells_in_the_ending": 2, "outer_planes_before_relaxing": "O₄, Zn₂ at 0.7 Å, Sn₂ at 1.3 Å, Zn₂ at 1.8 Å", "on_the_relaxed_bare_face": "each element's outermost atom lies at a depth of 0.0 Å for O, 0.7 Å for Zn and 1.0 Å for Sn", "note": "The lattice lengths are the unstrained crystal's, and the bare levels the strained film's.", "hse06_gap_eV": 2.82, "r2scan_rvv10_gap_without_spin_orbit_coupling_eV": 1.53, "spin_orbit_coupling_included": true, "bare_ionisation_energy_eV": 7.71, "bare_electron_affinity_eV": 4.9}, "fit": "2 cells of Zn₂SnO₄(011) on 2 of Ge₂ON₂(100), with [100] along [010], in 58.7 Å² and 220 atoms; the film is strained by −4.0% and −4.2% in the plane and +3.0% along its normal", "values": {"valence_offset_eV": 0.27, "conduction_offset_eV": -1.38, "work_of_separation_J_per_m2": 2.98, "shortest_distance_across_A": 1.77, "interface_dipole_eV": -2.57, "alignment": "straddling (type I), with the lower conduction edge in Zn₂SnO₄ and the higher valence edge in Zn₂SnO₄"}, "standard_errors": {}, "definitions": {"valence_offset_eV": "The film's valence edge less the substrate's.", "conduction_offset_eV": "The film's conduction edge less the substrate's.", "work_of_separation_J_per_m2": "The energy to part the interface into two relaxed slabs, with the film still strained.", "shortest_distance_across_A": "The shortest distance between an atom of the substrate and one of the film.", "interface_dipole_eV": "How far joining raises the film's levels against the substrate's, from where a common vacuum level puts them."}, "search": ["the learned potential PET-MAD, with D3's dispersion, relaxed 64 placings of 3 pairs of endings, and has a work of separation of 2.83 J/m² for this one", "Ge₂ON₂ ends, before relaxing and in one cell of its face, in O, Ge₂N₂ at 1.8 Å, Ge₂N₂ at 2.9 Å (the cut goes through a plane of O₂, and leaves it partly filled, with O)", "Zn₂SnO₄(011) is made neutral by a partly filled outer plane, and ends, before relaxing and in 2 cells of its face, in O₄, Zn₂ at 0.7 Å, Sn₂ at 1.3 Å, Zn₂ at 1.8 Å", "Zn₂SnO₄'s indices are on its ordered cell's axes, and its (011) is the (111) face of its parent spinel"], "other_endings": ["in the same DFT with Zn₂SnO₄ ending in another arrangement of the same planes, which ranks 0.24 J/m² behind: valence offset +0.17 eV, conduction offset −1.47 eV, dipole −2.21 eV and work of separation 2.76 J/m², with a bare ionisation energy of 8.16 eV for Zn₂SnO₄ and O–Ge nearest across (its joined cell's furthest atom, of O, moved 3.37 Å; less sure, for states deep in a bare slab's gap, a rearranged joined cell and a rearranged bare slab)", "in the same DFT with Zn₂SnO₄ ending in O₄, Zn₄Sn₂ at 1.3 Å, O₈ at 2.5 Å, which ranks 0.38 J/m² behind: valence offset −0.26 eV, conduction offset −1.90 eV, dipole −2.24 eV and work of separation 2.60 J/m², with a bare ionisation energy of 8.56 eV for Zn₂SnO₄ and O–Ge nearest across (its joined cell's furthest atom, of O, moved 0.97 Å; less sure, for a field in a slab, states deep in a bare slab's gap and a rearranged bare slab)"], "bonding": "shortest distance across 1.77 Å (O–Ge, the film's atom first); contacts within 1.17 times their covalent radii and 0.7 Å of both atoms' shortest: O–Ge 3.4 per nm² at 1.77–1.79 Å, Zn–O 5.1 per nm² at 1.95–2.05 Å, Sn–O 1.7 per nm² at 2.11 Å", "structure": {"cell_A": [[0.0, 5.747, 0.0], [-10.218, 0.0, 0.0], [0.0, 0.0, 60.48]], "symbols": "O Ge Ge N N N N Ge Ge O O Ge Ge N N N N Ge Ge O O Ge Ge N N N N Ge Ge O O Ge Ge N N N N Ge Ge O O Ge Ge N N N N Ge Ge O O Ge Ge N N N N Ge Ge O O Ge Ge N N N N Ge Ge O O Ge Ge N N N N Ge Ge O O O O O Zn Zn Sn Zn Zn Sn O O O O O O O O Zn Zn Sn Sn Zn Zn O O O O O O O O Zn Zn Sn Zn Zn Sn O O O O O O O O Zn Zn Sn Sn Zn Zn O O O O O O O O Zn Zn Sn Zn Zn Sn O O O O O O O O Zn Zn Sn Sn Zn Zn O O O O O O O O Zn Zn Sn Zn Zn Sn O O O O O O O O Zn Zn Sn Sn Zn Zn O O O O O O O O Zn Zn Sn Zn Zn Sn O O O O O O O O Zn Zn Sn Sn Zn Zn O O O O", "substrate_atoms": 80, "positions_from_the_learned_potential_A": [[-4.67, 4.37, 7.89], [-5.03, 4.79, 9.43], [-2.57, 0.79, 10.04], [-1.72, 5.01, 9.98], [-4.32, 0.76, 9.98], [-4.34, 3.69, 10.82], [-1.73, 2.19, 10.69], [-2.55, 3.78, 11.06], [-5.05, 2.04, 11.07], [-4.71, 1.45, 12.68], [-2.1, 4.27, 12.69], [-5.09, 1.98, 14.31], [-2.54, 3.77, 14.31], [-1.78, 2.13, 14.6], [-4.33, 3.62, 14.6], [-4.33, 0.75, 15.43], [-1.78, 5.0, 15.43], [-2.54, 0.89, 15.72], [-5.09, 4.85, 15.72], [-4.65, 4.33, 17.34], [-2.09, 1.42, 17.34], [-5.09, 4.85, 18.96], [-2.54, 0.89, 18.96], [-1.78, 5.0, 19.25], [-4.33, 0.75, 19.25], [-4.33, 3.62, 20.09], [-1.78, 2.13, 20.09], [-2.54, 3.77, 20.37], [-5.09, 1.98, 20.37], [-4.69, 1.44, 21.98], [-2.07, 4.19, 22.0], [-5.0, 1.88, 23.65], [-2.44, 3.64, 23.62], [-1.65, 2.03, 24.0], [-4.22, 3.49, 23.97], [-4.12, 0.54, 24.5], [-1.59, 4.88, 24.63], [-2.4, 0.71, 25.01], [-4.99, 4.79, 25.0], [-2.29, 0.55, 26.79], [-9.78, 4.37, 7.89], [-10.14, 4.79, 9.43], [-7.68, 0.79, 10.04], [-6.83, 5.01, 9.98], [-9.43, 0.76, 9.98], [-9.45, 3.69, 10.82], [-6.83, 2.19, 10.69], [-7.66, 3.78, 11.06], [-10.16, 2.04, 11.07], [-9.81, 1.45, 12.68], [-7.2, 4.27, 12.69], [-10.2, 1.98, 14.31], [-7.65, 3.77, 14.31], [-6.89, 2.13, 14.6], [-9.44, 3.62, 14.6], [-9.44, 0.75, 15.43], [-6.89, 5.0, 15.43], [-7.65, 0.89, 15.72], [-10.2, 4.85, 15.72], [-9.76, 4.33, 17.34], [-7.2, 1.42, 17.34], [-10.2, 4.85, 18.96], [-7.65, 0.89, 18.96], [-6.89, 5.0, 19.25], [-9.44, 0.75, 19.25], [-9.44, 3.62, 20.09], [-6.89, 2.13, 20.09], [-7.65, 3.77, 20.37], [-10.2, 1.98, 20.37], [-9.75, 1.48, 21.97], [-7.21, 4.24, 22.03], [-10.09, 1.91, 23.63], [-7.52, 3.75, 23.69], [-6.75, 2.13, 24.06], [-9.27, 3.47, 24.09], [-9.27, 0.62, 24.55], [-6.8, 5.01, 24.86], [-7.59, 0.94, 25.19], [-10.06, 4.81, 24.99], [-7.85, 1.57, 26.84], [-2.48, 3.17, 52.59], [-7.59, 0.3, 52.59], [-4.33, 0.29, 52.41], [-9.44, 3.17, 52.41], [-3.37, 4.57, 51.47], [-3.37, 1.76, 51.47], [-6.01, 0.29, 51.35], [-8.48, 1.7, 51.47], [-8.48, 4.64, 51.47], [-0.9, 3.17, 51.36], [-7.6, 0.3, 50.09], [-2.49, 3.17, 50.09], [-7.69, 3.17, 50.19], [-2.58, 0.3, 50.19], [-5.03, 4.65, 50.14], [-5.03, 1.68, 50.14], [-10.14, 1.78, 50.14], [-10.14, 4.56, 50.14], [-5.97, 3.17, 49.27], [-0.86, 0.3, 49.27], [-4.12, 0.3, 48.85], [-9.23, 3.17, 48.85], [-7.42, 0.3, 48.21], [-2.31, 3.17, 48.21], [-8.39, 4.51, 47.49], [-8.39, 1.83, 47.49], [-3.28, 1.64, 47.49], [-3.28, 4.7, 47.49], [-5.64, 0.3, 47.51], [-0.53, 3.17, 47.51], [-5.83, 3.17, 47.34], [-0.72, 0.3, 47.34], [-4.94, 1.74, 46.2], [-4.94, 4.61, 46.2], [-7.5, 3.17, 46.2], [-10.05, 4.61, 46.2], [-10.05, 1.74, 46.2], [-2.39, 0.3, 46.2], [-9.16, 3.17, 45.06], [-4.05, 0.3, 45.06], [-9.31, 0.3, 44.89], [-4.2, 3.17, 44.89], [-6.61, 1.81, 44.9], [-6.61, 4.53, 44.9], [-1.5, 4.68, 44.9], [-1.5, 1.66, 44.9], [-7.56, 0.3, 44.09], [-2.45, 3.18, 44.09], [-5.75, 3.17, 43.59], [-0.64, 0.3, 43.59], [-9.05, 3.17, 43.1], [-3.94, 0.29, 43.1], [-10.0, 1.66, 42.28], [-10.0, 4.68, 42.29], [-4.89, 4.53, 42.28], [-4.89, 1.81, 42.29], [-7.3, 3.17, 42.3], [-2.19, 0.3, 42.3], [-7.45, 0.3, 42.13], [-2.34, 3.17, 42.13], [-6.56, 4.61, 40.99], [-6.56, 1.74, 40.99], [-9.12, 0.3, 40.99], [-1.45, 1.74, 40.99], [-1.45, 4.61, 40.99], [-4.01, 3.17, 40.99], [-0.56, 0.3, 39.85], [-5.67, 3.17, 39.85], [-0.72, 3.17, 39.68], [-5.82, 0.3, 39.68], [-8.23, 4.68, 39.69], [-8.23, 1.66, 39.69], [-3.12, 1.81, 39.69], [-3.12, 4.53, 39.69], [-9.18, 3.18, 38.88], [-4.07, 0.3, 38.88], [-7.37, 0.3, 38.38], [-2.26, 3.17, 38.38], [-0.45, 0.29, 37.89], [-5.56, 3.17, 37.89], [-1.4, 4.53, 37.07], [-1.4, 1.81, 37.07], [-6.51, 1.66, 37.07], [-6.51, 4.68, 37.07], [-8.92, 0.3, 37.08], [-3.81, 3.17, 37.08], [-9.07, 3.17, 36.92], [-3.96, 0.3, 36.92], [-8.18, 1.74, 35.78], [-8.18, 4.61, 35.78], [-0.52, 3.17, 35.78], [-3.07, 4.61, 35.78], [-3.07, 1.74, 35.78], [-5.63, 0.3, 35.78], [-2.18, 3.17, 34.63], [-7.29, 0.3, 34.63], [-2.34, 0.3, 34.47], [-7.44, 3.17, 34.47], [-9.85, 1.81, 34.48], [-9.85, 4.53, 34.48], [-4.74, 4.68, 34.48], [-4.74, 1.66, 34.48], [-0.58, 0.3, 33.67], [-5.69, 3.18, 33.67], [-8.99, 3.17, 33.17], [-3.88, 0.3, 33.17], [-2.07, 3.17, 32.67], [-7.18, 0.29, 32.67], [-3.01, 1.64, 31.89], [-3.04, 4.65, 31.88], [-8.12, 4.55, 31.83], [-8.11, 1.83, 31.86], [-0.32, 3.18, 31.88], [-5.43, 0.3, 31.88], [-0.45, 0.24, 31.74], [-5.57, 3.22, 31.68], [-9.8, 4.63, 30.5], [-9.8, 1.72, 30.61], [-2.13, 0.23, 30.61], [-4.65, 1.77, 30.61], [-4.69, 4.58, 30.56], [-7.25, 3.2, 30.54], [-3.85, 0.27, 29.54], [-8.92, 3.19, 29.44], [-3.83, 3.16, 29.16], [-9.12, 0.36, 29.2], [-1.27, 4.77, 29.15], [-1.3, 1.65, 29.49], [-6.33, 1.82, 29.36], [-6.42, 4.49, 29.0], [-1.98, 3.11, 28.41], [-7.35, 0.42, 28.44], [-0.48, 0.51, 27.89], [-5.4, 3.06, 27.92], [-4.02, 0.35, 27.66], [-9.06, 3.08, 27.5], [-4.6, 4.46, 26.69], [-5.18, 1.54, 26.76], [-0.56, 2.37, 27.12], [-9.68, 4.84, 26.74]], "relaxed_positions_A": [[-4.67, 4.37, 7.89], [-5.03, 4.79, 9.43], [-2.57, 0.79, 10.04], [-1.72, 5.01, 9.98], [-4.32, 0.76, 9.98], [-4.34, 3.69, 10.82], [-1.73, 2.19, 10.69], [-2.55, 3.78, 11.06], [-5.05, 2.04, 11.07], [-4.71, 1.45, 12.68], [-2.1, 4.27, 12.69], [-5.09, 1.98, 14.31], [-2.54, 3.77, 14.31], [-1.78, 2.13, 14.6], [-4.33, 3.62, 14.6], [-4.33, 0.75, 15.43], [-1.78, 5.0, 15.43], [-2.54, 0.89, 15.72], [-5.09, 4.85, 15.72], [-4.65, 4.33, 17.34], [-2.09, 1.42, 17.34], [-5.09, 4.85, 18.96], [-2.54, 0.89, 18.96], [-1.78, 5.0, 19.25], [-4.33, 0.75, 19.25], [-4.33, 3.62, 20.09], [-1.78, 2.13, 20.09], [-2.54, 3.77, 20.37], [-5.09, 1.98, 20.37], [-4.67, 1.44, 21.98], [-2.05, 4.19, 22.0], [-4.99, 1.88, 23.65], [-2.44, 3.65, 23.62], [-1.65, 2.04, 24.01], [-4.22, 3.49, 23.97], [-4.12, 0.53, 24.48], [-1.59, 4.89, 24.62], [-2.41, 0.71, 25.01], [-4.99, 4.79, 25.0], [-2.29, 0.53, 26.79], [-9.78, 4.37, 7.89], [-10.14, 4.79, 9.43], [-7.68, 0.79, 10.04], [-6.83, 5.01, 9.98], [-9.43, 0.76, 9.98], [-9.45, 3.69, 10.82], [-6.83, 2.19, 10.69], [-7.66, 3.78, 11.06], [-10.16, 2.04, 11.07], [-9.81, 1.45, 12.68], [-7.2, 4.27, 12.69], [-10.2, 1.98, 14.31], [-7.65, 3.77, 14.31], [-6.89, 2.13, 14.6], [-9.44, 3.62, 14.6], [-9.44, 0.75, 15.43], [-6.89, 5.0, 15.43], [-7.65, 0.89, 15.72], [-10.2, 4.85, 15.72], [-9.76, 4.33, 17.34], [-7.2, 1.42, 17.34], [-10.2, 4.85, 18.96], [-7.65, 0.89, 18.96], [-6.89, 5.0, 19.25], [-9.44, 0.75, 19.25], [-9.44, 3.62, 20.09], [-6.89, 2.13, 20.09], [-7.65, 3.77, 20.37], [-10.2, 1.98, 20.37], [-9.73, 1.48, 21.97], [-7.19, 4.25, 22.03], [-10.09, 1.91, 23.63], [-7.52, 3.76, 23.69], [-6.74, 2.13, 24.06], [-9.26, 3.47, 24.09], [-9.27, 0.62, 24.56], [-6.8, 5.01, 24.86], [-7.58, 0.95, 25.19], [-10.06, 4.81, 25.0], [-7.83, 1.58, 26.85], [-2.48, 3.17, 52.59], [-7.59, 0.29, 52.59], [-4.33, 0.29, 52.42], [-9.44, 3.17, 52.42], [-3.38, 4.57, 51.48], [-3.38, 1.76, 51.48], [-6.01, 0.29, 51.36], [-8.49, 1.7, 51.48], [-8.49, 4.64, 51.48], [-0.9, 3.17, 51.36], [-7.6, 0.3, 50.09], [-2.49, 3.17, 50.09], [-7.69, 3.17, 50.19], [-2.58, 0.29, 50.19], [-5.03, 4.65, 50.14], [-5.03, 1.68, 50.14], [-10.14, 1.78, 50.14], [-10.14, 4.56, 50.14], [-5.98, 3.17, 49.28], [-0.87, 0.29, 49.28], [-4.12, 0.3, 48.86], [-9.23, 3.17, 48.86], [-7.42, 0.3, 48.21], [-2.31, 3.17, 48.21], [-8.39, 4.51, 47.5], [-8.39, 1.83, 47.5], [-3.28, 1.64, 47.5], [-3.28, 4.7, 47.5], [-5.65, 0.3, 47.51], [-0.54, 3.17, 47.51], [-5.83, 3.17, 47.34], [-0.72, 0.29, 47.34], [-4.94, 1.73, 46.21], [-4.94, 4.61, 46.21], [-7.5, 3.17, 46.21], [-10.05, 4.61, 46.21], [-10.05, 1.73, 46.21], [-2.39, 0.3, 46.21], [-9.16, 3.17, 45.06], [-4.05, 0.3, 45.06], [-9.32, 0.3, 44.9], [-4.21, 3.17, 44.9], [-6.61, 1.81, 44.91], [-6.61, 4.53, 44.91], [-1.5, 4.68, 44.91], [-1.5, 1.66, 44.91], [-7.57, 0.3, 44.1], [-2.46, 3.18, 44.1], [-5.75, 3.17, 43.6], [-0.65, 0.3, 43.6], [-9.05, 3.17, 43.1], [-3.94, 0.29, 43.1], [-10.0, 1.66, 42.29], [-10.0, 4.68, 42.29], [-4.89, 4.53, 42.29], [-4.89, 1.81, 42.29], [-7.3, 3.17, 42.3], [-2.19, 0.3, 42.3], [-7.45, 0.3, 42.14], [-2.34, 3.17, 42.14], [-6.56, 4.61, 40.99], [-6.56, 1.73, 40.99], [-9.12, 0.3, 40.99], [-1.45, 1.73, 40.99], [-1.45, 4.61, 40.99], [-4.01, 3.17, 40.99], [-0.57, 0.3, 39.85], [-5.67, 3.17, 39.85], [-0.72, 3.17, 39.69], [-5.83, 0.3, 39.69], [-8.23, 4.68, 39.7], [-8.23, 1.66, 39.7], [-3.12, 1.81, 39.7], [-3.12, 4.53, 39.7], [-9.19, 3.18, 38.88], [-4.08, 0.3, 38.88], [-7.37, 0.3, 38.39], [-2.27, 3.17, 38.39], [-0.45, 0.29, 37.89], [-5.56, 3.17, 37.89], [-1.4, 4.53, 37.08], [-1.4, 1.81, 37.08], [-6.51, 1.66, 37.08], [-6.51, 4.68, 37.08], [-8.92, 0.3, 37.09], [-3.81, 3.17, 37.09], [-9.07, 3.17, 36.92], [-3.96, 0.3, 36.92], [-8.18, 1.73, 35.78], [-8.18, 4.61, 35.78], [-0.52, 3.17, 35.78], [-3.07, 4.61, 35.78], [-3.07, 1.73, 35.78], [-5.63, 0.3, 35.78], [-2.18, 3.17, 34.64], [-7.29, 0.3, 34.64], [-2.34, 0.3, 34.47], [-7.45, 3.17, 34.47], [-9.85, 1.81, 34.49], [-9.85, 4.53, 34.48], [-4.74, 4.68, 34.49], [-4.74, 1.66, 34.48], [-0.59, 0.3, 33.67], [-5.7, 3.18, 33.67], [-8.99, 3.17, 33.18], [-3.89, 0.3, 33.18], [-2.07, 3.17, 32.68], [-7.18, 0.29, 32.68], [-3.02, 1.64, 31.89], [-3.04, 4.65, 31.88], [-8.13, 4.54, 31.84], [-8.11, 1.83, 31.86], [-0.32, 3.17, 31.88], [-5.43, 0.3, 31.89], [-0.45, 0.24, 31.74], [-5.58, 3.22, 31.68], [-9.81, 4.63, 30.5], [-9.8, 1.72, 30.61], [-2.13, 0.24, 30.61], [-4.66, 1.77, 30.62], [-4.69, 4.57, 30.56], [-7.25, 3.2, 30.54], [-3.85, 0.27, 29.55], [-8.92, 3.19, 29.45], [-3.84, 3.15, 29.15], [-9.13, 0.36, 29.2], [-1.27, 4.77, 29.15], [-1.3, 1.64, 29.49], [-6.33, 1.83, 29.36], [-6.43, 4.48, 29.0], [-1.98, 3.11, 28.43], [-7.35, 0.42, 28.46], [-0.48, 0.51, 27.89], [-5.41, 3.05, 27.91], [-4.02, 0.35, 27.67], [-9.06, 3.08, 27.51], [-4.62, 4.47, 26.7], [-5.15, 1.55, 26.75], [-0.56, 2.37, 27.12], [-9.68, 4.84, 26.75]], "largest_force_eV_per_A": 0.016}, "notes_on_the_results": {"warnings": ["Alone, the slab of Ge₂ON₂ has states deep in its gap, as a face that isn't fully reconstructed does. Its bare levels, the dipole and the work may therefore be far from a real surface's, and so may the line-up where the crystals hardly bond.", "Zn₂SnO₄'s bare levels, and so the dipole, are those of its partly filled plane, and may be far from a real surface's. So may the line-up, where the crystals hardly bond.", "The joined cell has rearranged, moving an atom of O in Zn₂SnO₄ by 1.3 Å, and another search could end elsewhere.", "Alone, the slab of Zn₂SnO₄ has rearranged, moving an atom of O by 1.3 Å, much as in the joined cell. Its bare levels are that slab's, and the work is measured against it."]}, "run_times": ["structure search with the learned potential PET-MAD and D3 (220 atoms): 1,248 s on 16 vCPUs (AMD EPYC).", "r²SCAN+rVV10 potentials and edges of a bulk crystal in our DFT code, 2 runs (10 to 14 atoms): 5 to 10 s each on 16 vCPUs (AMD EPYC).", "HSE06 band edges of a bulk crystal in our DFT code, 2 runs (10 to 14 atoms): 15 to 33 s each on 16 vCPUs (AMD EPYC).", "r²SCAN+rVV10 relaxation of a slab in our DFT code, 7 runs (80 to 220 atoms): 116 to 764 s each on 16 vCPUs (AMD EPYC, Intel Xeon).", "r²SCAN+rVV10 single point of a slab in our DFT code, 7 runs (80 to 220 atoms): 51 to 241 s each on 16 vCPUs (AMD EPYC, Intel Xeon)."]}